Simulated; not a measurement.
{"material": "C2/c BiO₂(100) on Pnma MoO₃(100)", "family": "junctions of semiconductors and insulators", "design": {"substrate": "MoO3", "film": "BiO2", "fit": 1}, "method": "One abrupt interface between two stoichiometric slabs in vacuum, at 0 K, with the film strained to the substrate. Indices are on the axes of each space group's standard setting. Each crystal was relaxed beforehand in r²SCAN+rVV10 in VASP. The learned potential PET-MAD ranked its faces and endings, and with D3 chose the arrangement, and but for magnetic metals and some other magnets set the film's thinning and inner displacements and each slab's far face, which DFT holds as they are. r²SCAN+rVV10 in our DFT code (PAW, 480 eV, dipole correction) relaxed up to 6 Å on each side of the interface, and the same atoms of each slab alone, for up to three pairs of endings. The values are those of the pair with the highest work of separation less the cost of its two cuts, which is the potential's less what the bare slabs gain in DFT. Band edges are those of the unstrained bulk crystals in HSE06, plus any spin–orbit shift from r²SCAN in VASP, lined up by the atoms' potentials in each slab's middle, and followed to the interface along any field there.", "check_against_measurements": {"summary": "The valence offsets were compared with published measurements on 103 pairs, whatever face was measured, and the conduction offsets on 40, many of them derived from measured gaps. They were 0.91 and 0.93 eV off (root mean square). Half of the valence offsets were within 0.38 eV, but 19 missed by over 1 eV, and the worst by 3.9 eV. Sorted afterwards, those with a face that is said to be made neutral by a partly filled plane, or with a warning of a field, did no better than predicting no change, and those with a gap of over 6 eV were about 1.2 eV off. The work and the dipole are unchecked. About a fifth of the library was added after this comparison: most of its magnets, ordered alloys and semimetals, every crystal of over 24 atoms, and those with Pr, Nd or a noble gas.", "properties": {"valence offset": {"bar": "missed, with a mean error in a change of 0.92 eV, against a bar of 0.35 and 1.76 for predicting no change", "least_change_taken_as_resolved": "0.95 eV"}, "conduction offset": {"bar": "missed, with a mean error in a change of 0.70 eV, against a bar of 0.35 and 1.42 for predicting no change", "least_change_taken_as_resolved": "0.95 eV"}}}, "known_limit": "Our DFT code often warns that a k-mesh, which is shifted off Γ, lacks the crystal's symmetry. For 107 bulk crystals with that warning, the HSE06 gaps were within 0.1 eV of VASP's. Its effect on the slabs is untested.", "warnings": ["Nothing tests how far the two crystals would react in time, or whether this interface could be grown. Other faces, endings or oxygen contents can give very different values."], "caution": "Some of these results are doubtful; see the notes after them.", "substrate": {"formula": "MoO3", "space_group": "Pnma", "lattice_lengths_A": [13.616, 3.687, 3.901], "face": "(100)", "cells_in_the_ending": 1, "outer_planes_before_relaxing": "O, MoO at 1.8 Å, O at 2.2 Å", "on_the_relaxed_bare_face": "each element's outermost atom lies at a depth of 0.0 Å for O and 1.7 Å for Mo", "hse06_gap_eV": 3.2, "r2scan_rvv10_gap_without_spin_orbit_coupling_eV": 2.25, "spin_orbit_coupling_included": true, "bare_ionisation_energy_eV": 9.53, "bare_electron_affinity_eV": 6.32}, "film": {"formula": "BiO2", "space_group": "C2/c", "lattice_lengths_A": [12.357, 5.165, 5.562], "face": "(100)", "cells_in_the_ending": 1, "outer_planes_before_relaxing": "Bi, O₂ at 1.1 Å, O₂ at 2.1 Å, Bi₂ at 2.9 Å (the cut goes through a plane of Bi₂, and leaves it partly filled, with Bi)", "on_the_relaxed_bare_face": "each element's outermost atom lies at a depth of 0.0 Å for Bi and 0.5 Å for O", "note": "The lattice lengths are the unstrained crystal's, and the bare levels the strained film's.", "hse06_gap_eV": 2.31, "r2scan_rvv10_gap_without_spin_orbit_coupling_eV": 1.63, "spin_orbit_coupling_included": true, "bare_ionisation_energy_eV": 6.22, "bare_electron_affinity_eV": 3.91}, "fit": "1 cell of BiO₂(100) on 2 of MoO₃(100), with [010] along [011], in 28.8 Å² and 96 atoms; the film is strained by +4.8% and −4.5% in the plane and +0.0% along its normal", "values": {"valence_offset_eV": 2.18, "conduction_offset_eV": 1.29, "work_of_separation_J_per_m2": 0.23, "shortest_distance_across_A": 2.97, "interface_dipole_eV": -1.12, "alignment": "staggered (type II), with the lower conduction edge in MoO₃ and the higher valence edge in BiO₂"}, "standard_errors": {}, "definitions": {"valence_offset_eV": "The film's valence edge less the substrate's.", "conduction_offset_eV": "The film's conduction edge less the substrate's.", "work_of_separation_J_per_m2": "The energy to part the interface into two relaxed slabs, with the film still strained.", "shortest_distance_across_A": "The shortest distance between an atom of the substrate and one of the film.", "interface_dipole_eV": "How far joining raises the film's levels against the substrate's, from where a common vacuum level puts them."}, "search": ["the learned potential PET-MAD, with D3's dispersion, relaxed 32 placings, and has a work of separation of 0.42 J/m² for this one", "MoO₃ ends, before relaxing and in one cell of its face, in O, MoO at 1.8 Å, O at 2.2 Å", "BiO₂ ends, before relaxing and in one cell of its face, in Bi, O₂ at 1.1 Å, O₂ at 2.1 Å, Bi₂ at 2.9 Å (the cut goes through a plane of Bi₂, and leaves it partly filled, with Bi)"], "other_endings": [], "bonding": "shortest distance across 2.97 Å (O–O, the film's atom first); contacts within 1.17 times their covalent radii and 0.7 Å of both atoms' shortest: none", "structure": {"cell_A": [[3.687, 3.901, 0.0], [-3.687, 3.901, 0.0], [0.0, 0.0, 57.6]], "symbols": "O Mo O O O O Mo O O Mo O O O O Mo O O Mo O O O O Mo O O Mo O O O O Mo O O Mo O O O O Mo O O Mo O O O O Mo O Bi O O O O Bi Bi O O O O Bi Bi O O O O Bi Bi O O O O Bi Bi O O O O Bi Bi O O O O Bi Bi O O O O Bi Bi O O O O Bi", "substrate_atoms": 48, "positions_from_the_learned_potential_A": [[-2.77, 4.01, 6.68], [-2.77, 4.18, 8.33], [0.92, 2.02, 8.55], [-0.93, 3.89, 8.88], [0.92, 3.9, 10.71], [-0.93, 5.78, 11.01], [2.76, 3.61, 11.24], [2.77, 3.77, 12.9], [0.92, 1.82, 13.5], [0.92, 1.65, 15.17], [0.92, 3.82, 15.39], [-0.92, 5.85, 15.7], [0.92, 1.95, 17.52], [-0.92, 3.98, 17.82], [-0.92, 6.15, 18.05], [-0.92, 5.99, 19.71], [-2.77, 4.04, 20.31], [-2.77, 4.17, 21.97], [0.92, 1.99, 22.23], [-0.92, 3.88, 22.52], [0.92, 3.88, 24.46], [-0.94, 5.75, 24.78], [2.76, 3.58, 24.98], [2.75, 3.77, 26.65], [0.92, 4.01, 6.68], [0.92, 4.18, 8.33], [0.92, 5.92, 8.55], [2.76, 3.89, 8.88], [-2.77, 3.9, 10.71], [-0.93, 1.88, 11.01], [-0.92, 3.61, 11.24], [-0.92, 3.77, 12.9], [0.92, 5.72, 13.5], [0.92, 5.55, 15.17], [-2.77, 3.82, 15.39], [-0.92, 1.95, 15.7], [0.92, 5.85, 17.52], [2.77, 3.98, 17.82], [-0.92, 2.25, 18.05], [-0.92, 2.08, 19.71], [0.92, 4.04, 20.31], [0.92, 4.17, 21.97], [0.92, 5.9, 22.23], [2.76, 3.87, 22.51], [-2.77, 3.87, 24.47], [-0.91, 1.86, 24.76], [-0.92, 3.58, 24.99], [-0.9, 3.73, 26.66], [2.56, 3.06, 50.92], [0.8, 6.28, 50.39], [-0.38, 1.06, 50.38], [1.16, 3.4, 49.28], [-1.29, 5.01, 49.51], [0.61, 5.36, 48.57], [0.54, 1.37, 48.58], [0.11, 7.25, 47.7], [-1.22, 1.97, 47.67], [0.33, 4.33, 46.79], [1.53, 1.69, 46.78], [-1.46, 3.72, 45.62], [2.18, 3.52, 45.72], [0.38, 2.96, 44.55], [-0.87, 5.55, 44.55], [-3.14, 3.93, 43.57], [1.9, 5.38, 43.64], [0.09, 1.95, 42.74], [0.09, 5.85, 42.74], [-0.38, 3.87, 41.9], [1.96, 2.42, 41.84], [-0.21, 0.96, 40.92], [1.03, 6.16, 40.92], [1.69, 4.3, 39.76], [-2.05, 4.09, 39.86], [-0.16, 7.44, 38.69], [-1.41, 2.22, 38.69], [0.01, 4.51, 37.71], [1.36, 2.05, 37.78], [-0.46, 6.43, 36.88], [-0.46, 2.53, 36.88], [2.76, 4.45, 36.04], [-2.27, 3.0, 35.98], [-0.75, 5.43, 35.06], [0.49, 2.84, 35.06], [-2.54, 4.87, 33.9], [1.09, 4.66, 34.0], [-0.69, 4.07, 32.83], [1.77, 2.79, 32.84], [-0.49, 1.14, 31.99], [0.86, 6.44, 32.02], [-0.99, 3.02, 31.06], [2.79, 3.11, 31.06], [-1.49, 4.98, 30.34], [0.93, 3.35, 30.12], [-1.17, 2.0, 29.3], [0.13, 7.3, 29.33], [0.77, 1.41, 28.69]], "relaxed_positions_A": [[-2.77, 4.01, 6.68], [-2.77, 4.18, 8.33], [0.92, 2.02, 8.55], [-0.93, 3.89, 8.88], [0.92, 3.9, 10.71], [-0.93, 5.78, 11.01], [2.76, 3.61, 11.24], [2.77, 3.77, 12.9], [0.92, 1.82, 13.5], [0.92, 1.65, 15.17], [0.92, 3.82, 15.39], [-0.92, 5.85, 15.7], [0.92, 1.95, 17.52], [-0.92, 3.98, 17.82], [-0.92, 6.15, 18.05], [-0.92, 5.99, 19.71], [-2.77, 4.04, 20.31], [-2.76, 4.2, 21.97], [0.92, 2.03, 22.2], [-0.92, 3.91, 22.5], [0.92, 3.91, 24.32], [-0.93, 5.78, 24.68], [2.76, 3.63, 24.86], [2.74, 3.83, 26.52], [0.92, 4.01, 6.68], [0.92, 4.18, 8.33], [0.92, 5.92, 8.55], [2.76, 3.89, 8.88], [-2.77, 3.9, 10.71], [-0.93, 1.88, 11.01], [-0.92, 3.61, 11.24], [-0.92, 3.77, 12.9], [0.92, 5.72, 13.5], [0.92, 5.55, 15.17], [-2.77, 3.82, 15.39], [-0.92, 1.95, 15.7], [0.92, 5.85, 17.52], [2.77, 3.98, 17.82], [-0.92, 2.25, 18.05], [-0.92, 2.08, 19.71], [0.92, 4.04, 20.31], [0.92, 4.2, 21.97], [0.92, 5.93, 22.2], [2.77, 3.9, 22.51], [-2.76, 3.89, 24.34], [-0.91, 1.88, 24.64], [-0.92, 3.62, 24.87], [-0.89, 3.77, 26.53], [2.56, 3.02, 50.87], [0.81, 6.25, 50.34], [-0.37, 1.03, 50.33], [1.16, 3.37, 49.22], [-1.29, 4.98, 49.45], [0.62, 5.33, 48.52], [0.55, 1.34, 48.52], [0.11, 7.22, 47.64], [-1.22, 1.94, 47.62], [0.34, 4.3, 46.74], [1.54, 1.66, 46.73], [-1.45, 3.69, 45.56], [2.18, 3.48, 45.66], [0.39, 2.93, 44.49], [-0.86, 5.52, 44.5], [-3.13, 3.9, 43.52], [1.91, 5.35, 43.58], [0.09, 1.92, 42.68], [0.09, 5.82, 42.68], [-0.38, 3.84, 41.85], [1.96, 2.39, 41.78], [-0.2, 0.92, 40.87], [1.04, 6.13, 40.87], [1.69, 4.26, 39.7], [-2.05, 4.06, 39.81], [-0.16, 7.4, 38.64], [-1.4, 2.19, 38.64], [0.01, 4.47, 37.66], [1.37, 2.02, 37.72], [-0.45, 6.4, 36.83], [-0.45, 2.49, 36.82], [2.77, 4.41, 35.99], [-2.27, 2.97, 35.92], [-0.74, 5.4, 35.01], [0.5, 2.8, 35.01], [-2.54, 4.84, 33.85], [1.1, 4.63, 33.95], [-0.69, 4.04, 32.78], [1.78, 2.76, 32.8], [-0.5, 1.12, 31.91], [0.85, 6.43, 31.96], [-1.01, 3.0, 31.01], [2.77, 3.09, 31.01], [-1.48, 4.97, 30.28], [0.92, 3.32, 30.08], [-1.19, 2.0, 29.24], [0.1, 7.29, 29.27], [0.75, 1.41, 28.66]], "largest_force_eV_per_A": 0.077}, "notes_on_the_results": {"warnings": ["BiO₂'s bare levels, and so the dipole, are those of its partly filled plane, and may be far from a real surface's. So may the line-up, where the crystals hardly bond."]}, "run_times": ["structure search with the learned potential PET-MAD and D3 (96 atoms): 233 s on 16 vCPUs (AMD EPYC).", "r²SCAN+rVV10 potentials and edges of a bulk crystal in our DFT code, 2 runs (12 to 16 atoms): 6 to 20 s each on 16 vCPUs (AMD EPYC).", "HSE06 band edges of a bulk crystal in our DFT code, 2 runs (12 to 16 atoms): 13 s each on 16 vCPUs (AMD EPYC, Intel Xeon).", "r²SCAN+rVV10 relaxation of a slab in our DFT code, 3 runs (48 to 96 atoms): 52 to 1,082 s each on 16 vCPUs (Intel Xeon).", "r²SCAN+rVV10 single point of a slab in our DFT code, 3 runs (48 to 96 atoms): 24 to 212 s each on 16 vCPUs (Intel Xeon)."]}